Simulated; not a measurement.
{"material": "P-4m2 AlGaAs₂(112) [zincblende (110)] on Ia-3 La₂O₃(110)", "family": "junctions of semiconductors and insulators", "design": {"substrate": "La2O3 Ia-3", "film": "AlGaAs2", "fit": 1}, "method": "One abrupt interface between two stoichiometric slabs in vacuum, at 0 K, with the film strained to the substrate. Indices are on the axes of each space group's standard setting. Each crystal was relaxed beforehand in r²SCAN+rVV10 in VASP. The learned potential PET-MAD ranked its faces and endings, and with D3 chose the arrangement, and but for magnetic metals and some other magnets set the film's thinning and inner displacements and each slab's far face, which DFT holds as they are. r²SCAN+rVV10 in our DFT code (PAW, 480 eV, dipole correction) relaxed up to 6 Å on each side of the interface, and the same atoms of each slab alone, for up to three pairs of endings. The values are those of the pair with the highest work of separation less the cost of its two cuts, which is the potential's less what the bare slabs gain in DFT. Band edges are those of the unstrained bulk crystals in HSE06, plus any spin–orbit shift from r²SCAN in VASP, lined up by the atoms' potentials in each slab's middle, and followed to the interface along any field there.", "check_against_measurements": {"summary": "The valence offsets were compared with published measurements on 103 pairs, whatever face was measured, and the conduction offsets on 40, many of them derived from measured gaps. They were 0.91 and 0.93 eV off (root mean square). Half of the valence offsets were within 0.38 eV, but 19 missed by over 1 eV, and the worst by 3.9 eV. Sorted afterwards, those with a face that is said to be made neutral by a partly filled plane, or with a warning of a field, did no better than predicting no change, and those with a gap of over 6 eV were about 1.2 eV off. The work and the dipole are unchecked. About a fifth of the library was added after this comparison: most of its magnets, ordered alloys and semimetals, every crystal of over 24 atoms, and those with Pr, Nd or a noble gas.", "properties": {"valence offset": {"bar": "missed, with a mean error in a change of 0.92 eV, against a bar of 0.35 and 1.76 for predicting no change", "least_change_taken_as_resolved": "0.95 eV"}, "conduction offset": {"bar": "missed, with a mean error in a change of 0.70 eV, against a bar of 0.35 and 1.42 for predicting no change", "least_change_taken_as_resolved": "0.95 eV"}}}, "warnings": ["Only those faces of La₂O₃ that have small cells were tried, so it may have one of lower energy.", "AlGaAs₂ is a small ordered cell, which stands for a crystal whose mixed atoms are usually disordered. Its gap and band edges may differ from a random one's by a few tenths of an eV.", "Nothing tests how far the two crystals would react in time, or whether this interface could be grown. Other faces, endings or oxygen contents can give very different values."], "substrate": {"formula": "La2O3", "space_group": "Ia-3", "lattice_lengths_A": [11.335, 11.335, 11.335], "face": "(110)", "cells_in_the_ending": 1, "outer_planes_before_relaxing": "La₃O₄, LaO₂ at 0.4 Å, LaO₃ at 2.0 Å, La₃O₃ at 2.4 Å", "on_the_relaxed_bare_face": "each element's outermost atom lies at a depth of 0.0 Å for La and 0.0 Å for O", "hse06_gap_eV": 4.91, "r2scan_rvv10_gap_without_spin_orbit_coupling_eV": 3.78, "spin_orbit_coupling_included": true, "bare_ionisation_energy_eV": 5.04, "bare_electron_affinity_eV": 0.13}, "film": {"formula": "AlGaAs2", "space_group": "P-4m2", "lattice_lengths_A": [3.996, 3.996, 5.672], "face": "(112)", "cells_in_the_ending": 1, "outer_planes_before_relaxing": "AlGaAs₂, AlGaAs₂ at 2.0 Å", "on_the_relaxed_bare_face": "each element's outermost atom lies at a depth of 0.0 Å for As, 0.7 Å for Ga and 0.7 Å for Al", "note": "The lattice lengths are the unstrained crystal's, and the bare levels the strained film's.", "hse06_gap_eV": 1.75, "r2scan_rvv10_gap_without_spin_orbit_coupling_eV": 1.46, "spin_orbit_coupling_included": true, "bare_ionisation_energy_eV": 5.47, "bare_electron_affinity_eV": 3.72}, "fit": "2 cells of AlGaAs₂(112) on 1 of La₂O₃(110), with [20-1] along [1-1-1], in 90.8 Å² and 188 atoms; the film is strained by +0.3% and +0.1% in the plane and +0.0% along its normal", "values": {"valence_offset_eV": 2.82, "conduction_offset_eV": -0.34, "work_of_separation_J_per_m2": 1.62, "shortest_distance_across_A": 1.76, "interface_dipole_eV": 3.24, "alignment": "straddling (type I), with the lower conduction edge in AlGaAs₂ and the higher valence edge in AlGaAs₂"}, "standard_errors": {"work_of_separation_J_per_m2": 0.03, "valence_offset_eV": 0.24, "conduction_offset_eV": 0.24, "interface_dipole_eV": 0.31}, "definitions": {"valence_offset_eV": "The film's valence edge less the substrate's.", "conduction_offset_eV": "The film's conduction edge less the substrate's.", "work_of_separation_J_per_m2": "The energy to part the interface into two relaxed slabs, with the film still strained.", "shortest_distance_across_A": "The shortest distance between an atom of the substrate and one of the film.", "interface_dipole_eV": "How far joining raises the film's levels against the substrate's, from where a common vacuum level puts them.", "standard_errors": "Rough allowances for tied endings, a field in a slab, charge in r²SCAN's bands or a semimetal's gap on the k-mesh. They aren't statistical, and leave out the method's own error."}, "search": ["the learned potential PET-MAD, with D3's dispersion, relaxed 64 placings of 2 pairs of endings, and has a work of separation of 1.57 J/m² for this one", "La₂O₃ ends, before relaxing and in one cell of its face, in La₃O₄, LaO₂ at 0.4 Å, LaO₃ at 2.0 Å, La₃O₃ at 2.4 Å", "AlGaAs₂ ends, before relaxing and in one cell of its face, in AlGaAs₂, AlGaAs₂ at 2.0 Å", "AlGaAs₂'s indices are on its ordered cell's axes, and its (112) is the (110) face of its parent zincblende"], "other_endings": ["in the same DFT with La₂O₃ ending in LaO₃, La₃O₃ at 0.4 Å, La₃O₄ at 2.2 Å, LaO₂ at 2.5 Å, which ranks 0.06 J/m² behind: valence offset +2.33 eV, conduction offset −0.83 eV, dipole +2.63 eV and work of separation 1.56 J/m², with a bare ionisation energy of 5.17 eV for La₂O₃ and Al–O nearest across (its joined cell's furthest atom, of Ga, moved 0.69 Å)", "another pair of endings ties with the first, in this ranking or in the potential's alone, so its values could have come first"], "bonding": "shortest distance across 1.76 Å (Al–O, the film's atom first); contacts within 1.17 times their covalent radii and 0.7 Å of both atoms' shortest: Al–O 2.2 per nm² at 1.76–1.80 Å, Ga–O 2.2 per nm² at 1.92–1.94 Å, As–La 5.5 per nm² at 2.97–3.60 Å", "structure": {"cell_A": [[9.816, 0.0, 0.0], [-3.272, 9.255, 0.0], [0.0, 0.0, 53.76]], "symbols": "O La O O La La O O La O La O O O La La O O O La O La O O La La O O La O La O O O La La O O O La O La O O La La O O La O La O O O La La O O O La O La O O La La O O La O La O O O La La O O O La O La O O La La O O La O La O O O La La O O O La As Ga Al As As Ga Al As As Ga Al As As Ga Al As As Ga Al As As Ga Al As As Ga Al As As Ga Al As As Ga Al As As Ga Al As As Ga Al As As Ga Al As As Ga Al As As Ga Al As As Ga Al As As Ga Al As As Ga Al As As Ga Al As As Ga Al As As Ga Al As As Ga Al As As Ga Al As", "substrate_atoms": 100, "positions_from_the_learned_potential_A": [[0.89, 4.56, 6.78], [4.71, 0.27, 6.84], [4.1, 2.51, 6.85], [7.11, 6.4, 6.98], [1.66, 2.4, 7.07], [4.95, 6.99, 7.04], [2.65, 7.5, 7.06], [-0.66, 2.12, 7.32], [-1.37, 4.48, 7.23], [2.57, 0.05, 7.39], [1.82, 5.77, 8.56], [5.63, 8.33, 8.72], [5.63, 0.94, 8.81], [4.32, 5.66, 8.76], [4.75, 3.27, 8.94], [-1.8, 7.83, 8.85], [7.13, 3.61, 9.04], [2.26, 3.37, 9.09], [-0.55, 5.78, 9.04], [8.03, 1.32, 9.15], [-0.79, 9.17, 10.64], [4.72, 7.08, 10.74], [2.24, 6.9, 10.7], [-0.53, 2.46, 10.86], [-1.62, 4.64, 10.94], [4.9, 0.01, 10.94], [7.09, 6.81, 10.99], [4.31, 2.36, 11.15], [1.83, 2.19, 11.15], [7.34, 0.05, 11.23], [-1.45, 7.97, 12.69], [7.1, 3.46, 12.76], [4.31, 5.95, 12.78], [-0.55, 5.64, 12.85], [1.82, 6.05, 12.92], [8.37, 1.42, 12.92], [2.23, 3.67, 12.99], [0.9, 8.36, 13.06], [0.9, 0.9, 13.08], [4.72, 3.6, 13.15], [4.17, 9.25, 14.62], [7.99, 4.76, 14.7], [-2.49, 7.17, 14.71], [4.06, 2.02, 14.84], [4.91, 6.94, 14.92], [1.64, 2.31, 14.92], [-0.78, 2.61, 15.01], [2.49, 6.72, 15.14], [1.82, 9.12, 15.15], [5.65, 4.64, 15.23], [8.37, 1.02, 16.7], [2.38, 3.73, 16.77], [-0.9, 5.52, 16.79], [1.04, 0.95, 16.86], [-1.82, 7.83, 16.93], [4.72, 3.21, 16.93], [0.55, 8.24, 17.0], [5.5, 7.94, 17.07], [5.99, 1.17, 17.09], [1.45, 5.92, 17.16], [5.76, 4.56, 18.63], [1.45, 2.45, 18.7], [8.77, 2.27, 18.72], [2.72, 7.07, 18.84], [4.91, 0.0, 18.93], [-1.64, 4.63, 18.93], [3.82, 2.18, 19.02], [-2.23, 6.98, 19.14], [5.09, 6.81, 19.16], [0.78, 4.7, 19.23], [5.07, 3.34, 20.76], [0.53, 8.1, 20.77], [1.05, 1.33, 20.8], [5.96, 1.02, 20.91], [8.34, 1.39, 20.88], [1.81, 6.04, 20.9], [5.5, 8.3, 20.97], [7.47, 3.74, 21.05], [4.16, 5.56, 21.04], [-1.84, 8.23, 21.11], [0.85, 4.58, 22.63], [4.65, 0.13, 22.73], [3.94, 2.44, 22.71], [7.3, 6.68, 22.89], [1.58, 2.27, 22.98], [4.84, 6.92, 22.92], [2.45, 7.3, 22.96], [9.05, 1.85, 23.12], [-1.53, 4.48, 23.14], [-0.98, 9.18, 23.23], [1.8, 5.68, 24.58], [5.61, 8.3, 25.14], [5.5, 0.88, 24.99], [4.04, 5.25, 24.12], [4.68, 3.26, 24.92], [-1.86, 7.83, 24.86], [6.8, 3.16, 24.11], [2.23, 3.4, 25.17], [-0.59, 5.91, 25.18], [7.81, 1.25, 24.93], [-0.56, 2.85, 46.98], [5.02, 7.3, 46.29], [-1.51, 4.98, 46.31], [2.72, 0.56, 46.97], [-0.46, 6.49, 44.74], [8.54, 1.86, 44.83], [-1.26, 8.8, 44.85], [6.1, 8.8, 44.73], [2.79, 0.67, 42.78], [-1.29, 5.31, 42.74], [5.27, 7.63, 42.73], [-0.46, 2.99, 42.77], [6.07, 8.8, 40.75], [-1.29, 8.79, 40.75], [8.55, 1.86, 40.76], [-0.45, 6.48, 40.76], [-0.47, 3.01, 38.75], [5.26, 7.63, 38.75], [-1.26, 5.33, 38.76], [2.83, 0.7, 38.76], [-0.46, 6.48, 36.75], [8.54, 1.84, 36.75], [-1.26, 8.79, 36.76], [6.11, 8.79, 36.76], [2.82, 0.69, 34.75], [-1.27, 5.31, 34.74], [5.29, 7.63, 34.76], [-0.43, 3.0, 34.75], [6.1, 8.78, 32.75], [-1.26, 8.78, 32.74], [8.57, 1.84, 32.75], [-0.42, 6.47, 32.75], [-0.43, 3.01, 30.78], [5.29, 7.62, 30.73], [-1.26, 5.31, 30.77], [2.85, 0.69, 30.77], [-0.4, 6.5, 28.82], [8.52, 1.82, 28.82], [-1.28, 8.8, 28.82], [6.09, 8.78, 28.72], [2.7, 0.6, 26.77], [5.08, 0.38, 26.8], [5.19, 7.57, 26.74], [-0.52, 2.95, 26.83], [2.71, 7.48, 46.98], [1.75, 2.67, 46.29], [5.04, 0.35, 46.31], [5.99, 5.19, 46.97], [6.09, 1.86, 44.74], [2.0, 6.49, 44.83], [5.28, 4.17, 44.85], [2.83, 4.17, 44.73], [6.06, 5.3, 42.78], [5.25, 0.68, 42.74], [2.0, 3.0, 42.73], [2.81, 7.62, 42.77], [2.8, 4.17, 40.75], [5.26, 4.17, 40.75], [2.0, 6.49, 40.76], [6.1, 1.86, 40.76], [2.81, 7.64, 38.75], [1.99, 3.01, 38.75], [5.28, 0.7, 38.76], [6.1, 5.32, 38.76], [6.08, 1.85, 36.75], [2.0, 6.47, 36.75], [5.29, 4.17, 36.76], [2.84, 4.16, 36.76], [6.09, 5.31, 34.75], [5.27, 0.68, 34.74], [2.02, 3.0, 34.76], [2.84, 7.63, 34.75], [2.82, 4.15, 32.75], [5.28, 4.15, 32.74], [2.03, 6.47, 32.75], [6.12, 1.84, 32.75], [2.85, 7.66, 30.8], [2.04, 3.0, 30.72], [5.3, 0.72, 30.71], [6.11, 5.3, 30.75], [6.06, 1.85, 28.63], [2.05, 6.45, 28.86], [5.35, 4.22, 28.69], [2.87, 4.15, 28.7], [6.19, 5.36, 26.69], [-1.2, 5.25, 26.9], [1.86, 2.87, 26.82], [2.78, 7.47, 26.82]], "relaxed_positions_A": [[0.89, 4.56, 6.78], [4.71, 0.27, 6.84], [4.1, 2.51, 6.85], [7.11, 6.4, 6.98], [1.66, 2.4, 7.07], [4.95, 6.99, 7.04], [2.65, 7.5, 7.06], [-0.66, 2.12, 7.32], [-1.37, 4.48, 7.23], [2.57, 0.05, 7.39], [1.82, 5.77, 8.56], [5.63, 8.33, 8.72], [5.63, 0.94, 8.81], [4.32, 5.66, 8.76], [4.75, 3.27, 8.94], [-1.8, 7.83, 8.85], [7.13, 3.61, 9.04], [2.26, 3.37, 9.09], [-0.55, 5.78, 9.04], [8.03, 1.32, 9.15], [-0.79, 9.17, 10.64], [4.72, 7.08, 10.74], [2.24, 6.9, 10.7], [-0.53, 2.46, 10.86], [-1.62, 4.64, 10.94], [4.9, 0.01, 10.94], [7.09, 6.81, 10.99], [4.31, 2.36, 11.15], [1.83, 2.19, 11.15], [7.34, 0.05, 11.23], [-1.45, 7.97, 12.69], [7.1, 3.46, 12.76], [4.31, 5.95, 12.78], [-0.55, 5.64, 12.85], [1.82, 6.05, 12.92], [8.37, 1.42, 12.92], [2.23, 3.67, 12.99], [0.9, 8.36, 13.06], [0.9, 0.9, 13.08], [4.72, 3.6, 13.15], [4.17, 9.25, 14.62], [7.99, 4.76, 14.7], [-2.49, 7.17, 14.71], [4.06, 2.02, 14.84], [4.91, 6.94, 14.92], [1.64, 2.31, 14.92], [-0.78, 2.61, 15.01], [2.49, 6.72, 15.14], [1.82, 9.12, 15.15], [5.65, 4.64, 15.23], [8.37, 1.02, 16.7], [2.38, 3.73, 16.77], [-0.9, 5.52, 16.79], [1.04, 0.95, 16.86], [-1.82, 7.83, 16.93], [4.72, 3.21, 16.93], [0.55, 8.24, 17.0], [5.5, 7.94, 17.07], [5.99, 1.17, 17.09], [1.45, 5.92, 17.16], [5.76, 4.56, 18.63], [1.45, 2.45, 18.7], [8.77, 2.27, 18.72], [2.72, 7.07, 18.84], [4.91, 0.0, 18.93], [-1.64, 4.63, 18.93], [3.82, 2.18, 19.02], [-2.23, 6.98, 19.14], [5.09, 6.81, 19.16], [0.78, 4.7, 19.23], [5.09, 3.34, 20.77], [0.54, 8.1, 20.79], [1.05, 1.33, 20.81], [5.97, 1.02, 20.91], [8.35, 1.41, 20.9], [1.81, 6.05, 20.91], [5.5, 8.31, 20.98], [7.48, 3.76, 21.06], [4.16, 5.56, 21.05], [-1.85, 8.24, 21.14], [0.85, 4.6, 22.66], [4.65, 0.14, 22.74], [3.93, 2.44, 22.7], [7.3, 6.69, 22.91], [1.59, 2.27, 23.0], [4.84, 6.93, 22.93], [2.45, 7.31, 22.98], [9.07, 1.84, 23.16], [-1.54, 4.48, 23.17], [-0.97, 9.18, 23.25], [1.81, 5.67, 24.61], [5.61, 8.27, 25.18], [5.49, 0.89, 25.03], [4.03, 5.24, 24.11], [4.68, 3.26, 24.94], [-1.86, 7.83, 24.89], [6.78, 3.13, 24.08], [2.22, 3.41, 25.22], [-0.61, 5.9, 25.21], [7.8, 1.24, 24.94], [-0.57, 2.83, 47.03], [5.01, 7.28, 46.34], [-1.52, 4.95, 46.35], [2.71, 0.54, 47.02], [-0.47, 6.47, 44.79], [8.53, 1.84, 44.88], [-1.27, 8.78, 44.9], [6.09, 8.78, 44.77], [2.78, 0.65, 42.82], [-1.31, 5.29, 42.78], [5.26, 7.6, 42.78], [-0.47, 2.97, 42.82], [6.06, 8.78, 40.8], [-1.3, 8.77, 40.8], [8.54, 1.84, 40.81], [-0.46, 6.46, 40.81], [-0.48, 2.99, 38.8], [5.25, 7.61, 38.79], [-1.28, 5.3, 38.81], [2.82, 0.67, 38.8], [-0.47, 6.45, 36.8], [8.53, 1.82, 36.79], [-1.27, 8.77, 36.8], [6.1, 8.77, 36.8], [2.8, 0.66, 34.79], [-1.28, 5.29, 34.79], [5.28, 7.61, 34.8], [-0.44, 2.98, 34.8], [6.08, 8.76, 32.79], [-1.28, 8.75, 32.79], [8.56, 1.82, 32.8], [-0.44, 6.45, 32.8], [-0.45, 2.99, 30.82], [5.28, 7.6, 30.78], [-1.27, 5.29, 30.81], [2.83, 0.67, 30.83], [-0.41, 6.48, 28.84], [8.5, 1.8, 28.87], [-1.3, 8.77, 28.87], [6.06, 8.76, 28.75], [2.68, 0.58, 26.83], [5.07, 0.38, 26.84], [5.17, 7.54, 26.77], [-0.53, 2.93, 26.88], [2.7, 7.45, 47.03], [1.74, 2.65, 46.34], [5.02, 0.33, 46.35], [5.98, 5.17, 47.02], [6.07, 1.84, 44.79], [1.98, 6.47, 44.88], [5.27, 4.15, 44.9], [2.82, 4.15, 44.77], [6.05, 5.28, 42.82], [5.24, 0.66, 42.78], [1.98, 2.98, 42.78], [2.8, 7.59, 42.82], [2.79, 4.15, 40.8], [5.24, 4.14, 40.8], [1.99, 6.47, 40.81], [6.08, 1.84, 40.81], [2.79, 7.61, 38.8], [1.98, 2.98, 38.79], [5.27, 0.68, 38.81], [6.09, 5.3, 38.8], [6.07, 1.83, 36.8], [1.98, 6.45, 36.79], [5.28, 4.14, 36.8], [2.82, 4.14, 36.8], [6.08, 5.29, 34.79], [5.26, 0.66, 34.79], [2.01, 2.98, 34.8], [2.83, 7.61, 34.8], [2.81, 4.13, 32.79], [5.27, 4.13, 32.79], [2.01, 6.45, 32.8], [6.11, 1.82, 32.8], [2.84, 7.64, 30.84], [2.02, 2.98, 30.77], [5.28, 0.7, 30.76], [6.1, 5.29, 30.81], [6.04, 1.83, 28.68], [2.04, 6.42, 28.9], [5.33, 4.2, 28.76], [2.85, 4.12, 28.73], [6.17, 5.33, 26.76], [-1.22, 5.22, 26.92], [1.85, 2.84, 26.85], [2.77, 7.47, 26.87]], "largest_force_eV_per_A": 0.061}, "run_times": ["structure search with the learned potential PET-MAD and D3 (188 atoms): 578 s on 16 vCPUs (Intel Xeon).", "r²SCAN+rVV10 potentials and edges of a bulk crystal in our DFT code, 2 runs (4 to 40 atoms): 7 to 14 s each on 16 vCPUs (AMD EPYC, Intel Xeon).", "HSE06 band edges of a bulk crystal in our DFT code (40 atoms): 18 s on 60 vCPUs (AMD EPYC).", "HSE06 band edges of a bulk crystal in our DFT code (4 atoms): 9 s on 16 vCPUs (AMD EPYC).", "r²SCAN+rVV10 relaxation of a slab in our DFT code, 5 runs (88 to 188 atoms): 89 to 1,006 s each on 16 vCPUs (AMD EPYC, Intel Xeon).", "r²SCAN+rVV10 single point of a slab in our DFT code, 5 runs (88 to 188 atoms): 28 to 260 s each on 16 vCPUs (AMD EPYC, Intel Xeon)."]}